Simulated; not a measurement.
{"material": "Fd-3m ZnAl₂O₄(100) on I4/mmm Ba₂ZnN₂(001)", "family": "junctions of semiconductors and insulators", "design": {"substrate": "Ba2ZnN2", "film": "ZnAl2O4", "fit": 1}, "method": "One abrupt interface between two stoichiometric slabs in vacuum, at 0 K, with the film strained to the substrate. Indices are on the axes of each space group's standard setting. Each crystal was relaxed beforehand in r²SCAN+rVV10 in VASP. The learned potential PET-MAD ranked its faces and endings, and with D3 chose the arrangement, and but for magnetic metals and some other magnets set the film's thinning and inner displacements and each slab's far face, which DFT holds as they are. r²SCAN+rVV10 in our DFT code (PAW, 480 eV, dipole correction) relaxed up to 6 Å on each side of the interface, and the same atoms of each slab alone, for up to three pairs of endings. The values are those of the pair with the highest work of separation less the cost of its two cuts, which is the potential's less what the bare slabs gain in DFT. Band edges are those of the unstrained bulk crystals in HSE06, plus any spin–orbit shift from r²SCAN in VASP, lined up by the atoms' potentials in each slab's middle, and followed to the interface along any field there.", "check_against_measurements": {"summary": "The valence offsets were compared with published measurements on 103 pairs, whatever face was measured, and the conduction offsets on 40, many of them derived from measured gaps. They were 0.91 and 0.93 eV off (root mean square). Half of the valence offsets were within 0.38 eV, but 19 missed by over 1 eV, and the worst by 3.9 eV. Sorted afterwards, those with a face that is said to be made neutral by a partly filled plane, or with a warning of a field, did no better than predicting no change, and those with a gap of over 6 eV were about 1.2 eV off. The work and the dipole are unchecked. About a fifth of the library was added after this comparison: most of its magnets, ordered alloys and semimetals, every crystal of over 24 atoms, and those with Pr, Nd or a noble gas.", "properties": {"valence offset": {"bar": "missed, with a mean error in a change of 0.92 eV, against a bar of 0.35 and 1.76 for predicting no change", "least_change_taken_as_resolved": "0.95 eV"}, "conduction offset": {"bar": "missed, with a mean error in a change of 0.70 eV, against a bar of 0.35 and 1.42 for predicting no change", "least_change_taken_as_resolved": "0.95 eV"}}}, "known_limit": "Our DFT code often warns that a k-mesh, which is shifted off Γ, lacks the crystal's symmetry. For 107 bulk crystals with that warning, the HSE06 gaps were within 0.1 eV of VASP's. Its effect on the slabs is untested.", "warnings": ["Nothing tests how far the two crystals would react in time, or whether this interface could be grown. Other faces, endings or oxygen contents can give very different values."], "caution": "Some of these results are doubtful; see the notes after them.", "substrate": {"formula": "Ba2ZnN2", "space_group": "I4/mmm", "lattice_lengths_A": [4.146, 4.146, 12.914], "face": "(001)", "cells_in_the_ending": 1, "outer_planes_before_relaxing": "BaN, Zn at 2.0 Å", "on_the_relaxed_bare_face": "each element's outermost atom lies at a depth of 0.0 Å for Ba, 0.3 Å for N and 2.1 Å for Zn", "hse06_gap_eV": 1.18, "r2scan_rvv10_gap_without_spin_orbit_coupling_eV": 0.67, "spin_orbit_coupling_included": true, "bare_ionisation_energy_eV": 1.69, "bare_electron_affinity_eV": 0.5}, "film": {"formula": "ZnAl2O4", "space_group": "Fd-3m", "lattice_lengths_A": [8.061, 8.061, 8.061], "face": "(100)", "cells_in_the_ending": 1, "outer_planes_before_relaxing": "AlO₂, Zn at 1.1 Å, Al₂O₄ at 2.1 Å (the cut goes through a plane of Al₂O₄, and leaves it partly filled, with AlO₂)", "on_the_relaxed_bare_face": "each element's outermost atom lies at a depth of 0.0 Å for O, 0.5 Å for Al and 1.0 Å for Zn", "note": "The lattice lengths are the unstrained crystal's, and the bare levels the strained film's.", "hse06_gap_eV": 6.04, "r2scan_rvv10_gap_without_spin_orbit_coupling_eV": 4.76, "spin_orbit_coupling_included": true, "bare_ionisation_energy_eV": 10.03, "bare_electron_affinity_eV": 3.99}, "fit": "1 cell of ZnAl₂O₄(100) on 2 of Ba₂ZnN₂(001), with [01-1] along [1-10], in 34.4 Å² and 103 atoms; the film is strained by +2.9% and +2.9% in the plane and −2.8% along its normal", "values": {"valence_offset_eV": -4.91, "conduction_offset_eV": -0.05, "work_of_separation_J_per_m2": 1.97, "shortest_distance_across_A": 1.81, "interface_dipole_eV": 3.43, "alignment": "between types I and II, as the two conduction edges are nearly level"}, "standard_errors": {"work_of_separation_J_per_m2": 0.04, "valence_offset_eV": 0.25, "conduction_offset_eV": 0.25, "interface_dipole_eV": 0.09, "shortest_distance_across_A": 0.01}, "definitions": {"valence_offset_eV": "The film's valence edge less the substrate's.", "conduction_offset_eV": "The film's conduction edge less the substrate's.", "work_of_separation_J_per_m2": "The energy to part the interface into two relaxed slabs, with the film still strained.", "shortest_distance_across_A": "The shortest distance between an atom of the substrate and one of the film.", "interface_dipole_eV": "How far joining raises the film's levels against the substrate's, from where a common vacuum level puts them.", "standard_errors": "Rough allowances for tied endings, a field in a slab, charge in r²SCAN's bands or a semimetal's gap on the k-mesh. They aren't statistical, and leave out the method's own error."}, "search": ["the learned potential PET-MAD, with D3's dispersion, relaxed 32 placings of 2 pairs of endings, and has a work of separation of 2.01 J/m² for this one", "Ba₂ZnN₂ ends, before relaxing and in one cell of its face, in BaN, Zn at 2.0 Å", "ZnAl₂O₄ ends, before relaxing and in one cell of its face, in AlO₂, Zn at 1.1 Å, Al₂O₄ at 2.1 Å (the cut goes through a plane of Al₂O₄, and leaves it partly filled, with AlO₂)"], "other_endings": ["in the same DFT with ZnAl₂O₄ ending in another arrangement of the same planes, which ranks 0.03 J/m² behind: valence offset −4.41 eV, conduction offset +0.45 eV, dipole +3.25 eV and work of separation 1.90 J/m², with a bare ionisation energy of 9.34 eV for ZnAl₂O₄ and Al–N nearest across (its joined cell's furthest atom, of N, moved 0.79 Å; less sure, for states deep in a bare slab's gap)", "another pair of endings ties with the first, in this ranking or in the potential's alone, so its values could have come first"], "bonding": "shortest distance across 1.81 Å (Al–N, the film's atom first); contacts within 1.17 times their covalent radii and 0.7 Å of both atoms' shortest: Al–N 2.9 per nm² at 1.81 Å, O–Ba 11.6 per nm² at 2.70–2.75 Å, Zn–Ba 2.9 per nm² at 3.21 Å", "structure": {"cell_A": [[4.146, 4.146, 0.0], [-4.146, 4.146, 0.0], [0.0, 0.0, 57.6]], "symbols": "Ba N Zn N Ba Ba N Zn N Ba Ba N Zn N Ba Ba N Zn N Ba Ba N Zn N Ba Ba N Zn N Ba Ba N Zn N Ba Ba N Zn N Ba O O Al Zn O O Al Al O O Zn O O Al Al O O Zn O O Al Al O O Zn O O Al Al O O Zn O O Al Al O O Zn O O Al Al O O Zn O O Al Al O O Zn O O Al Al O O Zn Al O O", "substrate_atoms": 40, "positions_from_the_learned_potential_A": [[-4.14, 4.14, 7.15], [-2.06, 6.22, 7.53], [-2.07, 6.22, 9.34], [2.07, 2.08, 11.16], [4.14, 4.14, 11.3], [2.07, 2.07, 13.73], [4.15, 4.15, 13.91], [0.0, 0.0, 15.74], [0.0, 0.0, 17.56], [2.07, 2.07, 17.74], [0.0, 0.0, 20.19], [2.07, 2.07, 20.37], [2.07, 2.07, 22.19], [2.07, 2.07, 24.02], [4.15, 4.15, 24.2], [-2.05, 6.2, 26.66], [-4.14, 4.14, 27.0], [-4.11, 4.15, 28.81], [0.05, 0.08, 30.65], [-1.74, 5.97, 30.61], [0.01, 4.14, 7.15], [-2.06, 2.07, 7.53], [-2.07, 2.07, 9.34], [-2.08, 2.08, 11.16], [-0.0, 4.14, 11.3], [-2.07, 2.07, 13.73], [-0.0, 4.15, 13.91], [0.0, 4.15, 15.74], [0.0, 4.15, 17.56], [2.07, 6.22, 17.74], [0.0, 4.15, 20.19], [2.07, 6.22, 20.37], [-2.07, 2.07, 22.19], [-2.07, 2.07, 24.02], [-0.0, 4.15, 24.2], [-2.07, 2.08, 26.67], [-0.19, 4.21, 26.64], [0.16, 4.03, 28.4], [0.66, 3.83, 30.07], [2.29, 5.99, 30.8], [0.16, 3.72, 50.27], [-1.18, 6.58, 50.45], [1.73, 3.38, 49.91], [-0.77, 5.08, 49.47], [0.02, 1.69, 48.19], [2.39, 4.19, 48.38], [-1.8, 1.96, 48.06], [-3.94, 4.01, 48.09], [0.42, 6.24, 48.09], [-2.01, 3.88, 48.13], [1.17, 2.92, 47.2], [-3.81, 3.86, 46.24], [-1.98, 2.09, 46.23], [-1.86, 4.04, 46.22], [0.22, 6.08, 46.22], [0.08, 4.15, 46.14], [-1.73, 5.97, 46.15], [-0.81, 0.91, 45.19], [0.09, 5.95, 44.33], [-1.73, 4.17, 44.33], [-1.86, 6.1, 44.25], [0.21, 4.02, 44.25], [0.34, 2.09, 44.17], [2.16, 3.88, 44.17], [-2.89, 2.99, 43.27], [0.36, 3.9, 42.38], [-2.0, 6.23, 42.38], [2.29, 4.02, 42.29], [0.22, 1.95, 42.29], [-4.07, 4.15, 42.21], [-1.72, 1.82, 42.21], [-0.82, 5.06, 41.32], [0.09, 1.81, 40.42], [2.41, 4.17, 40.42], [-1.86, 1.95, 40.34], [-3.93, 4.02, 40.34], [0.34, 6.24, 40.26], [-1.99, 3.88, 40.26], [1.25, 2.99, 39.36], [-3.79, 3.9, 38.46], [-2.0, 2.08, 38.46], [-1.86, 4.02, 38.38], [0.22, 6.1, 38.38], [0.07, 4.15, 38.3], [-1.72, 5.97, 38.3], [-0.82, 0.92, 37.47], [0.09, 5.97, 36.46], [-1.73, 4.15, 36.46], [-1.84, 6.09, 36.43], [0.21, 4.03, 36.44], [0.37, 2.07, 36.41], [2.18, 3.87, 36.41], [-2.87, 2.97, 35.29], [0.4, 3.84, 34.55], [2.11, 2.13, 34.53], [2.3, 4.07, 34.6], [0.17, 1.94, 34.6], [0.02, 0.07, 34.11], [-1.64, 1.74, 34.44], [-0.79, 5.02, 33.53], [-3.61, 3.71, 32.34], [0.18, 6.18, 32.44], [-1.92, 4.03, 32.43]], "relaxed_positions_A": [[-4.14, 4.14, 7.15], [-2.06, 6.22, 7.53], [-2.07, 6.22, 9.34], [2.07, 2.08, 11.16], [4.14, 4.14, 11.3], [2.07, 2.07, 13.73], [4.15, 4.15, 13.91], [0.0, 0.0, 15.74], [0.0, 0.0, 17.56], [2.07, 2.07, 17.74], [0.0, 0.0, 20.19], [2.07, 2.07, 20.37], [2.07, 2.07, 22.19], [2.07, 2.07, 24.02], [4.15, 4.15, 24.2], [-2.05, 6.19, 26.66], [-4.13, 4.12, 27.08], [-4.1, 4.15, 28.87], [0.02, 0.11, 30.73], [-1.73, 5.97, 30.61], [0.01, 4.14, 7.15], [-2.06, 2.07, 7.53], [-2.07, 2.07, 9.34], [-2.08, 2.08, 11.16], [-0.0, 4.14, 11.3], [-2.07, 2.07, 13.73], [0.0, 4.15, 13.91], [0.0, 4.15, 15.74], [0.0, 4.15, 17.56], [2.07, 6.22, 17.74], [0.0, 4.15, 20.19], [2.07, 6.22, 20.37], [-2.07, 2.07, 22.19], [-2.07, 2.07, 24.02], [0.0, 4.15, 24.2], [-2.07, 2.07, 26.67], [-0.14, 4.17, 26.65], [0.13, 4.03, 28.44], [0.59, 3.85, 30.13], [2.29, 6.03, 30.76], [0.16, 3.74, 50.3], [-1.19, 6.59, 50.48], [1.73, 3.39, 49.94], [-0.77, 5.09, 49.5], [0.01, 1.7, 48.22], [2.38, 4.2, 48.41], [-1.81, 1.97, 48.09], [-3.94, 4.02, 48.12], [0.41, 6.25, 48.12], [-2.02, 3.89, 48.16], [1.16, 2.93, 47.23], [-3.81, 3.88, 46.27], [-1.99, 2.1, 46.26], [-1.86, 4.05, 46.25], [0.21, 6.09, 46.25], [0.08, 4.16, 46.17], [-1.73, 5.98, 46.18], [-0.82, 0.92, 45.22], [0.08, 5.96, 44.36], [-1.74, 4.18, 44.36], [-1.86, 6.11, 44.28], [0.21, 4.03, 44.28], [0.34, 2.1, 44.2], [2.15, 3.89, 44.2], [-2.9, 3.0, 43.3], [0.35, 3.91, 42.4], [-2.0, 6.24, 42.41], [2.28, 4.03, 42.32], [0.21, 1.96, 42.32], [-4.08, 4.16, 42.24], [-1.72, 1.83, 42.24], [-0.83, 5.07, 41.35], [0.08, 1.82, 40.45], [2.41, 4.18, 40.45], [-1.86, 1.96, 40.37], [-3.94, 4.03, 40.37], [0.34, 6.25, 40.29], [-1.99, 3.89, 40.29], [1.25, 3.0, 39.39], [-3.79, 3.91, 38.49], [-2.0, 2.09, 38.49], [-1.86, 4.03, 38.41], [0.21, 6.11, 38.41], [0.07, 4.16, 38.33], [-1.72, 5.98, 38.33], [-0.83, 0.93, 37.48], [0.09, 5.98, 36.5], [-1.74, 4.16, 36.5], [-1.85, 6.09, 36.45], [0.2, 4.04, 36.47], [0.37, 2.08, 36.45], [2.16, 3.88, 36.45], [-2.89, 2.99, 35.26], [0.39, 3.86, 34.6], [2.1, 2.14, 34.56], [2.29, 4.08, 34.64], [0.16, 1.95, 34.64], [0.02, 0.09, 34.18], [-1.65, 1.74, 34.51], [-0.78, 5.02, 33.53], [-3.61, 3.72, 32.38], [0.2, 6.19, 32.49], [-1.93, 4.02, 32.5]], "largest_force_eV_per_A": 0.03}, "notes_on_the_results": {"warnings": ["Alone, the slab of Ba₂ZnN₂ carries a field, by which its bare levels were moved 0.12 eV.", "Alone, the slab of Ba₂ZnN₂ has states deep in its gap, as a face that isn't fully reconstructed does. Its bare levels, the dipole and the work may therefore be far from a real surface's, and so may the line-up where the crystals hardly bond.", "ZnAl₂O₄'s bare levels, and so the dipole, are those of its partly filled plane, and may be far from a real surface's. So may the line-up, where the crystals hardly bond."]}, "run_times": ["structure search with the learned potential PET-MAD and D3 (103 atoms): 330 s on 16 vCPUs (AMD EPYC).", "r²SCAN+rVV10 potentials and edges of a bulk crystal in our DFT code, 2 runs (5 to 14 atoms): 5 to 7 s each on 16 vCPUs (AMD EPYC).", "HSE06 band edges of a bulk crystal in our DFT code, 2 runs (5 to 14 atoms): 9 s each on 16 vCPUs (AMD EPYC, Intel Xeon).", "r²SCAN+rVV10 relaxation of a slab in our DFT code, 3 runs (40 to 103 atoms): 254 to 2,273 s each on 16 vCPUs (AMD EPYC, Intel Xeon).", "r²SCAN+rVV10 single point of a slab in our DFT code, 3 runs (40 to 103 atoms): 100 to 360 s each on 16 vCPUs (AMD EPYC).", "r²SCAN+rVV10 relaxation of a slab in our DFT code, 2 runs (63 atoms): 53 to 118 s each on 16 vCPUs (AMD EPYC, Intel Xeon).", "r²SCAN+rVV10 single point of a slab in our DFT code, 2 runs (63 atoms): 21 to 26 s each on 16 vCPUs (AMD EPYC, Intel Xeon)."]}